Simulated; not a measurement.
{"material": "I4/mmm MoSi₂(001) on P-3m1 HfSe₂(0001)", "family": "metals on semiconductors and insulators", "design": {"substrate": "HfSe2", "film": "MoSi2", "fit": 1}, "method": "One abrupt interface between two stoichiometric slabs in vacuum, at 0 K, with the film strained to the substrate. Indices are on the axes of each space group's standard setting. Each crystal was relaxed beforehand in r²SCAN+rVV10 in VASP. The learned potential PET-MAD ranked its faces and endings, and with D3 chose the arrangement, and but for magnetic metals and some other magnets set the film's thinning and inner displacements and each slab's far face, which DFT holds as they are. r²SCAN+rVV10 in our DFT code (PAW, 480 eV, dipole correction) relaxed up to 6 Å on each side of the interface, and the same atoms of each slab alone, for up to three pairs of endings. The values are those of the pair with the highest work of separation less the cost of its two cuts, which is the potential's less what the bare slabs gain in DFT. Band edges are those of the unstrained bulk crystals in HSE06, plus any spin–orbit shift from r²SCAN in VASP, lined up by the atoms' potentials in each slab's middle, and followed to the interface along any field there.", "check_against_measurements": {"summary": "The barriers were compared with published measurements on 249 pairs, whatever face was measured and with a pair's two barriers related by its measured gap, and were 0.45 eV off for electrons and 0.53 for holes (root mean square), with the largest misses on wide gaps. Their differences between two substrates under one metal beat predicting none, though for electrons only narrowly without the gaps of over 5 eV, but those between two metals on one substrate didn't: they were 0.44 eV off against 0.38, though 70% of those measured at 0.2 eV or more had the right sign. The works were compared with those of 62 pairs, mostly from liquid drops on ceramics or glass and then raised by 28% (the median by which the solid metals' calculated surface energies exceed their liquids' measured surface tensions), and were 0.76 J/m² too high on average, most of all on nitrides, SiC and diamond, and their differences were worse than predicting none (1.04 against 0.54 J/m²). The dipole is unchecked. Where two metals' barriers were calculated to differ by 0.65 eV or more, the measured difference was typically a third of that, so a ranking of metals is the calculation's, and may not hold in real contacts. The 25 electron barriers that were calculated at 0.6 eV or less, with 1.5 eV or more for holes, were 0.5 eV too low on average. About a fifth of the library was added after this comparison: most of its magnets, ordered alloys and semimetals, every crystal of over 24 atoms, and those with Pr, Nd or a noble gas. Eleven electron barriers with those metals, seven of them Cr's, were then 0.77 eV off, or 0.43 without Cr on BN, which was 2.2 eV too low. Three more were stopped unfinished.", "properties": {"electron barrier": {"bar": "missed, with an error in a change of substrate of 0.63 eV, against a bar of 0.40 and 1.31 for predicting no change", "least_change_taken_as_resolved": "0.65 eV"}, "hole barrier": {"bar": "missed, with an error in a change of substrate of 0.80 eV, against a bar of 0.40 and 1.71 for predicting no change", "least_change_taken_as_resolved": "0.8 eV"}}, "failed": {"a barrier's change between two metals on one substrate": "an error of 0.44 eV, against a bar of 0.40 and 0.38 for predicting no change", "work of separation": "an error in a change of 1.04 J/m², against a bar of 0.45 and 0.54 for predicting no change"}}, "known_limit": "Against measurements of liquid metals on crystals with a gap, this method's works of separation did worse than predicting no change. They are those of ideal, clean faces, and can be many times the measured ones, above all on diamond, SiC and nitrides.", "warnings": ["Nothing tests how far the two crystals would react in time, or whether this interface could be grown. Other faces, endings or oxygen contents can give very different values."], "caution": "Some of these results are doubtful; see the notes after them.", "substrate": {"formula": "HfSe2", "space_group": "P-3m1", "lattice_lengths_A": [3.755, 3.755, 6.19], "face": "(0001)", "cells_in_the_ending": 1, "outer_planes_before_relaxing": "Se, Hf at 1.6 Å", "on_the_relaxed_bare_face": "each element's outermost atom lies at a depth of 0.0 Å for Se and 1.5 Å for Hf", "hse06_gap_eV": 1.0, "r2scan_rvv10_gap_without_spin_orbit_coupling_eV": 0.78, "spin_orbit_coupling_included": true, "bare_ionisation_energy_eV": 5.86, "bare_electron_affinity_eV": 4.87}, "film": {"formula": "MoSi2", "space_group": "I4/mmm", "lattice_lengths_A": [3.198, 3.198, 7.817], "face": "(001)", "cells_in_the_ending": 1, "outer_planes_before_relaxing": "Si, Mo at 1.3 Å, Si at 2.6 Å", "on_the_relaxed_bare_face": "each element's outermost atom lies at a depth of 0.0 Å for Si and 1.2 Å for Mo", "note": "The lattice lengths are the unstrained crystal's, and the bare levels the strained film's.", "bare_work_function_eV": 4.62}, "fit": "6 cells of MoSi₂(001) on 5 of HfSe₂(0001), with [010] along [1-100], in 61.0 Å² and 114 atoms; the film is strained by +1.7% and −2.2% in the plane and +0.4% along its normal", "values": {"electron_barrier_eV": 0.19, "hole_barrier_eV": 0.81, "work_of_separation_J_per_m2": 0.61, "shortest_distance_across_A": 2.56, "interface_dipole_eV": -0.44}, "standard_errors": {"electron_barrier_eV": 0.2, "hole_barrier_eV": 0.2, "interface_dipole_eV": 0.2}, "definitions": {"electron_barrier_eV": "The substrate's conduction edge less the Fermi level.", "hole_barrier_eV": "The Fermi level less the substrate's valence edge.", "work_of_separation_J_per_m2": "The energy to part the interface into two relaxed slabs, with the film still strained.", "shortest_distance_across_A": "The shortest distance between an atom of the substrate and one of the film.", "interface_dipole_eV": "How far joining raises the film's levels against the substrate's, from where a common vacuum level puts them.", "standard_errors": "Rough allowances for tied endings, a field in a slab, charge in r²SCAN's bands or a semimetal's gap on the k-mesh. They aren't statistical, and leave out the method's own error."}, "search": ["the learned potential PET-MAD, with D3's dispersion, relaxed 32 placings, and has a work of separation of 0.77 J/m² for this one", "HfSe₂ ends, before relaxing and in one cell of its face, in Se, Hf at 1.6 Å", "MoSi₂ ends, before relaxing and in one cell of its face, in Si, Mo at 1.3 Å, Si at 2.6 Å"], "other_endings": [], "bonding": "shortest distance across 2.56 Å (Si–Se, the film's atom first); contacts within 1.17 times their covalent radii and 0.7 Å of both atoms' shortest: Si–Se 4.9 per nm² at 2.56–2.65 Å", "structure": {"cell_A": [[0.0, 6.503, 0.0], [-9.387, -3.252, 0.0], [0.0, 0.0, 48.0]], "symbols": "Se Hf Se Se Hf Se Se Hf Se Se Hf Se Se Hf Se Se Hf Se Se Hf Se Se Hf Se Se Hf Se Se Hf Se Se Hf Se Se Hf Se Se Hf Se Se Hf Se Se Hf Se Se Hf Se Se Hf Se Se Hf Se Se Hf Se Se Hf Se Si Mo Si Si Mo Si Si Mo Si Si Mo Si Si Mo Si Si Mo Si Si Mo Si Si Mo Si Si Mo Si Si Mo Si Si Mo Si Si Mo Si Si Mo Si Si Mo Si Si Mo Si Si Mo Si Si Mo Si Si Mo Si", "substrate_atoms": 60, "positions_from_the_learned_potential_A": [[-5.63, 1.08, 6.82], [-7.51, -0.01, 8.38], [-7.51, 2.17, 9.93], [-5.63, 1.08, 13.03], [-7.51, 0.0, 14.59], [-7.51, 2.17, 16.14], [-5.63, 1.08, 19.22], [-7.51, 0.0, 20.78], [-7.51, 2.17, 22.33], [-5.65, 1.09, 25.38], [-7.53, 0.0, 26.91], [-7.56, 2.17, 28.53], [-1.88, 1.08, 6.82], [-3.76, -0.01, 8.38], [-3.76, 2.17, 9.93], [-1.88, 1.08, 13.03], [-3.75, 0.0, 14.59], [-3.75, 2.17, 16.14], [-1.88, 1.08, 19.22], [-3.75, 0.0, 20.78], [-3.75, 2.17, 22.33], [-1.88, 1.09, 25.36], [-3.76, 0.04, 26.88], [-3.78, 2.15, 28.49], [-3.76, 4.33, 6.82], [-5.64, 3.25, 8.38], [-5.63, -1.08, 9.93], [-3.75, 4.34, 13.03], [-5.63, 3.25, 14.59], [-5.63, -1.08, 16.14], [-3.75, 4.34, 19.22], [-5.63, 3.25, 20.78], [-5.63, -1.08, 22.33], [-3.74, 4.33, 25.39], [-5.61, 3.26, 26.91], [-5.58, -1.08, 28.53], [-7.51, -2.17, 6.82], [-0.0, 6.5, 8.38], [-0.0, 2.17, 9.93], [-7.51, -2.17, 13.03], [0.0, 0.0, 14.59], [-0.0, 2.17, 16.14], [-7.51, -2.17, 19.22], [0.0, 0.0, 20.78], [-0.0, 2.17, 22.33], [-7.49, -2.16, 25.38], [-9.38, -3.22, 26.88], [-9.36, -1.1, 28.49], [-0.0, 4.33, 6.82], [-1.88, 3.25, 8.38], [-1.88, 5.42, 9.93], [-0.0, 4.34, 13.03], [-1.88, 3.25, 14.59], [-1.88, 5.42, 16.14], [-0.0, 4.34, 19.22], [-1.88, 3.25, 20.78], [-1.88, 5.42, 22.33], [-0.01, 4.33, 25.38], [-1.88, 3.22, 26.92], [-1.88, 5.43, 28.52], [-5.01, -1.06, 41.18], [-3.45, 3.82, 39.93], [-5.01, -1.06, 38.68], [-6.58, 0.57, 37.37], [-5.01, -1.06, 36.1], [-3.45, 3.82, 34.81], [-5.01, -1.06, 33.54], [-3.45, 3.83, 32.25], [-5.03, -1.06, 31.02], [-5.01, 2.19, 41.18], [-3.45, 0.57, 39.93], [-5.01, 2.19, 38.68], [-6.58, 3.82, 37.37], [-5.01, 2.19, 36.1], [-3.45, 0.57, 34.81], [-5.01, 2.19, 33.53], [-3.45, 0.56, 32.25], [-4.99, 2.19, 31.05], [-8.14, -1.06, 41.18], [-6.58, 3.82, 39.93], [-8.14, -1.06, 38.68], [-0.32, 3.82, 37.37], [-8.14, -1.06, 36.1], [-6.58, 3.82, 34.81], [-8.14, -1.06, 33.54], [-6.58, 3.82, 32.25], [-8.16, -1.06, 31.05], [-8.14, 2.19, 41.18], [-6.58, 0.57, 39.93], [-8.14, 2.19, 38.68], [-0.32, 0.57, 37.37], [-8.14, 2.19, 36.1], [-6.58, 0.57, 34.81], [-8.15, 2.19, 33.54], [-6.58, 0.57, 32.25], [-8.13, 2.19, 31.02], [-1.88, 2.19, 41.18], [-0.32, 0.57, 39.93], [-1.88, 2.19, 38.68], [-3.45, 3.82, 37.37], [-1.88, 2.19, 36.1], [-0.32, 0.57, 34.81], [-1.88, 2.19, 33.52], [-0.32, 0.56, 32.25], [-1.88, 2.19, 31.05], [-1.88, 5.44, 41.18], [-0.32, 3.82, 39.93], [-1.88, 5.44, 38.68], [-3.45, 0.57, 37.37], [-1.88, 5.45, 36.1], [-0.32, 3.82, 34.81], [-1.88, 5.45, 33.54], [-0.32, 3.83, 32.25], [-1.88, 5.45, 31.02]], "relaxed_positions_A": [[-5.63, 1.08, 6.82], [-7.51, -0.01, 8.38], [-7.51, 2.17, 9.93], [-5.63, 1.08, 13.03], [-7.51, 0.0, 14.59], [-7.51, 2.17, 16.14], [-5.63, 1.08, 19.22], [-7.51, 0.0, 20.78], [-7.51, 2.17, 22.33], [-5.64, 1.11, 25.34], [-7.51, 0.05, 26.88], [-7.55, 2.2, 28.49], [-1.88, 1.08, 6.82], [-3.76, -0.01, 8.38], [-3.76, 2.17, 9.93], [-1.88, 1.08, 13.03], [-3.75, 0.0, 14.59], [-3.75, 2.17, 16.14], [-1.88, 1.08, 19.22], [-3.75, 0.0, 20.78], [-3.75, 2.17, 22.33], [-1.88, 1.11, 25.34], [-3.77, 0.06, 26.84], [-3.8, 2.17, 28.47], [-3.76, 4.33, 6.82], [-5.64, 3.25, 8.38], [-5.63, -1.08, 9.93], [-3.75, 4.34, 13.03], [-5.63, 3.25, 14.59], [-5.63, -1.08, 16.14], [-3.75, 4.34, 19.22], [-5.63, 3.25, 20.78], [-5.63, -1.08, 22.33], [-3.73, 4.34, 25.37], [-5.64, 3.3, 26.89], [-5.59, -1.05, 28.49], [-7.51, -2.17, 6.82], [-0.0, 6.5, 8.38], [-0.0, 2.17, 9.93], [-7.51, -2.17, 13.03], [0.0, 0.0, 14.59], [0.0, 2.17, 16.14], [-7.51, -2.17, 19.22], [0.0, 0.0, 20.78], [0.0, 2.17, 22.33], [-7.5, -2.14, 25.34], [-9.38, -3.2, 26.84], [-9.34, -1.08, 28.46], [-0.0, 4.33, 6.82], [-1.88, 3.25, 8.38], [-1.88, 5.42, 9.93], [0.0, 4.34, 13.03], [-1.88, 3.25, 14.59], [-1.88, 5.42, 16.14], [0.0, 4.34, 19.22], [-1.88, 3.25, 20.78], [-1.88, 5.42, 22.33], [-0.02, 4.34, 25.37], [-1.88, 3.27, 26.95], [-1.88, 5.46, 28.5], [-5.01, -1.08, 41.27], [-3.45, 3.8, 40.03], [-5.01, -1.07, 38.77], [-6.58, 0.55, 37.47], [-5.01, -1.07, 36.19], [-3.45, 3.8, 34.88], [-5.01, -1.07, 33.6], [-3.45, 3.83, 32.3], [-5.02, -1.07, 31.08], [-5.01, 2.18, 41.27], [-3.45, 0.55, 40.03], [-5.01, 2.18, 38.77], [-6.58, 3.81, 37.47], [-5.01, 2.18, 36.19], [-3.45, 0.55, 34.88], [-5.02, 2.18, 33.58], [-3.45, 0.53, 32.31], [-5.0, 2.18, 31.08], [-8.14, -1.08, 41.27], [-6.58, 3.8, 40.03], [-8.14, -1.07, 38.77], [-0.32, 3.81, 37.47], [-8.14, -1.07, 36.19], [-6.58, 3.81, 34.88], [-8.14, -1.07, 33.58], [-6.58, 3.81, 32.3], [-8.16, -1.07, 31.08], [-8.14, 2.18, 41.27], [-6.58, 0.55, 40.03], [-8.14, 2.18, 38.77], [-0.32, 0.55, 37.47], [-8.14, 2.18, 36.19], [-6.58, 0.55, 34.88], [-8.15, 2.18, 33.6], [-6.57, 0.56, 32.31], [-8.13, 2.18, 31.07], [-1.88, 2.18, 41.27], [-0.32, 0.55, 40.03], [-1.88, 2.18, 38.77], [-3.45, 3.81, 37.47], [-1.88, 2.18, 36.19], [-0.32, 0.55, 34.88], [-1.88, 2.18, 33.58], [-0.32, 0.53, 32.31], [-1.88, 2.18, 31.08], [-1.88, 5.43, 41.27], [-0.32, 3.8, 40.03], [-1.88, 5.43, 38.77], [-3.45, 0.55, 37.47], [-1.88, 5.43, 36.19], [-0.32, 3.8, 34.88], [-1.88, 5.43, 33.6], [-0.32, 3.83, 32.3], [-1.88, 5.43, 31.06]], "largest_force_eV_per_A": 0.021}, "notes_on_the_results": {"warnings": ["The Fermi level has reached r²SCAN's own conduction band, whose carriers hold it back, so the barriers are less sure. The edges are read just behind the relaxed atoms."]}, "run_times": ["structure search with the learned potential PET-MAD and D3 (114 atoms): 122 s on 16 vCPUs (Intel Xeon).", "r²SCAN+rVV10 potentials and edges of a bulk crystal in our DFT code (3 atoms): 3 s on 16 vCPUs (AMD EPYC).", "HSE06 band edges of a bulk crystal in our DFT code (3 atoms): 6 s on 16 vCPUs (AMD EPYC).", "r²SCAN+rVV10 relaxation of a slab in our DFT code, 3 runs (54 to 114 atoms): 87 to 500 s each on 16 vCPUs (Intel Xeon).", "r²SCAN+rVV10 single point of a slab in our DFT code, 3 runs (54 to 114 atoms): 84 to 417 s each on 16 vCPUs (Intel Xeon)."]}